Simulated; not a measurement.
{"series": "Wet etching by F⁻, with 3 further water molecules: Si–N(SiH₃)₂, with NH₂ or OH on the centre", "what_changes": "the number of OH groups on the centre", "about": "These values are gathered from the members' own records, and the series may have further members that aren't given here. A pair of members is compared in the methods that have both. The methods disagree on it if two put it in opposite orders, each by more than any stated margin, and it's otherwise too close to tell if one is within that margin. Signs are counted likewise. A percentage is null where the mean size is within the margin. Agreement between methods doesn't show that they're right.", "quantities": [{"quantity": "the free-energy barrier at 25 °C, in kJ/mol, as the largest rise from the separate reactants, their complex or an intermediate", "methods_and_checks": ["Each cluster is a free molecule, whose name gives the bond that breaks after a dash, or as atoms 1 and 2 of its SMILES, and one step's rate isn't a film's etch rate. The functionals' values are def2-TZVPD single points by PySCF 2.15.1, in SMD water unless another continuum is named, on B3LYP-D4's structures, which a learned potential proposed, and with B3LYP-D4's vibrations. Any CCSD(T) is Psi4 1.11's DLPNO, with MP2's correction to the basis limit and ωB97M-V's solvation. The separate reactants are the cluster alone, and the etchant with its waters, each at 1 mol/L but for water, which is pure. Every method's barrier is along the path whose top is the lowest found by ωB97M-V, though it may start from a minimum beside that path, and every method's highest free energy is on that same path, which needn't be the lowest by the other methods. These calculations missed their check against measurements. ωB97M-V's barriers are 13 kJ/mol (17%) off on average for molecules in water, and order 49 of 53 clearly different pairs rightly, but its differences are about as far off as the measured ones are large. Against films' etch rates it's 27 kJ/mol (30%) off for Si, Ge and their compounds, and 44 (54%) too low for metals' oxides. It orders only 24 of 35 clear pairs of films rightly, and wrongly makes nitride faster than silica in dilute HF, and Ge slower than Si in H₂O₂."], "members": [{"member": "Si(NH₂)₃–N(SiH₃)₂", "note": "Associative.", "ωB97M-V": 85.8, "PBE0-D3(BJ)": 83.8, "r²SCAN-D4": 73.4, "LC-ωPBE-D3(BJ)": 98.9, "CCSD(T)": 88.2, "ωB97M-V in C-PCM": 86.9}, {"member": "Si(NH₂)₂(OH)–N(SiH₃)₂", "note": "Associative.", "ωB97M-V": 86.6, "PBE0-D3(BJ)": 84.8, "r²SCAN-D4": 74.4, "LC-ωPBE-D3(BJ)": 98.9, "ωB97M-V in C-PCM": 83.0}, {"member": "Si(NH₂)(OH)₂–N(SiH₃)₂", "note": "Associative.", "ωB97M-V": 80.2, "PBE0-D3(BJ)": 78.4, "r²SCAN-D4": 66.8, "LC-ωPBE-D3(BJ)": 93.2, "ωB97M-V in C-PCM": 75.4}, {"member": "Si(OH)₃–N(SiH₃)₂", "note": "Associative.", "ωB97M-V": 80.1, "PBE0-D3(BJ)": 80.5, "r²SCAN-D4": 68.7, "LC-ωPBE-D3(BJ)": 83.6, "CCSD(T)": 86.2, "ωB97M-V in C-PCM": 73.8}], "agreement": {"margin": 4.0, "all methods": {"on_each_member's_sign": {"agree": 4, "disagree": 0}, "on_each_pair's_order": {"agree": 3, "disagree": 0, "too_close_to_tell": 3}}, "PBE0-D3(BJ) against ωB97M-V": {"on_each_member's_sign": {"agree": 4, "disagree": 0}, "on_each_pair's_order": {"agree": 3, "disagree": 0, "too_close_to_tell": 3}, "mean_difference": -1.3, "mean_absolute_difference_as_percent_of_the_mean_size": 1.8, "mean_absolute_difference_in_changes_between_members_as_percent_of_their_mean_size": 28.7}, "r²SCAN-D4 against ωB97M-V": {"on_each_member's_sign": {"agree": 4, "disagree": 0}, "on_each_pair's_order": {"agree": 4, "disagree": 0, "too_close_to_tell": 2}, "mean_difference": -12.3, "mean_absolute_difference_as_percent_of_the_mean_size": 14.8, "mean_absolute_difference_in_changes_between_members_as_percent_of_their_mean_size": 24.7}, "LC-ωPBE-D3(BJ) against ωB97M-V": {"on_each_member's_sign": {"agree": 4, "disagree": 0}, "on_each_pair's_order": {"agree": 4, "disagree": 0, "too_close_to_tell": 2}, "mean_difference": 10.5, "mean_absolute_difference_as_percent_of_the_mean_size": 12.6, "mean_absolute_difference_in_changes_between_members_as_percent_of_their_mean_size": 117.5}, "ωB97M-V in C-PCM against ωB97M-V": {"on_each_member's_sign": {"agree": 4, "disagree": 0}, "on_each_pair's_order": {"agree": 4, "disagree": 0, "too_close_to_tell": 2}, "mean_difference": -3.4, "mean_absolute_difference_as_percent_of_the_mean_size": 4.7, "mean_absolute_difference_in_changes_between_members_as_percent_of_their_mean_size": 93.2}, "CCSD(T) against ωB97M-V": {"on_each_member's_sign": {"agree": 2, "disagree": 0}, "on_each_pair's_order": {"agree": 0, "disagree": 0, "too_close_to_tell": 1}, "mean_difference": 4.25, "mean_absolute_difference_as_percent_of_the_mean_size": 5.1, "mean_absolute_difference_in_changes_between_members_as_percent_of_their_mean_size": 64.9}}}, {"quantity": "the path's highest free energy above the separate reactants at 25 °C, in kJ/mol", "methods_and_checks": ["Each cluster is a free molecule, whose name gives the bond that breaks after a dash, or as atoms 1 and 2 of its SMILES, and one step's rate isn't a film's etch rate. The functionals' values are def2-TZVPD single points by PySCF 2.15.1, in SMD water unless another continuum is named, on B3LYP-D4's structures, which a learned potential proposed, and with B3LYP-D4's vibrations. Any CCSD(T) is Psi4 1.11's DLPNO, with MP2's correction to the basis limit and ωB97M-V's solvation. The separate reactants are the cluster alone, and the etchant with its waters, each at 1 mol/L but for water, which is pure. Every method's barrier is along the path whose top is the lowest found by ωB97M-V, though it may start from a minimum beside that path, and every method's highest free energy is on that same path, which needn't be the lowest by the other methods. These calculations missed their check against measurements. ωB97M-V's barriers are 13 kJ/mol (17%) off on average for molecules in water, and order 49 of 53 clearly different pairs rightly, but its differences are about as far off as the measured ones are large. Against films' etch rates it's 27 kJ/mol (30%) off for Si, Ge and their compounds, and 44 (54%) too low for metals' oxides. It orders only 24 of 35 clear pairs of films rightly, and wrongly makes nitride faster than silica in dilute HF, and Ge slower than Si in H₂O₂."], "members": [{"member": "Si(NH₂)₃–N(SiH₃)₂", "ωB97M-V": 85.8, "PBE0-D3(BJ)": 83.8, "r²SCAN-D4": 73.4, "LC-ωPBE-D3(BJ)": 98.9, "CCSD(T)": 88.2, "ωB97M-V in C-PCM": 86.9}, {"member": "Si(NH₂)₂(OH)–N(SiH₃)₂", "ωB97M-V": 86.6, "PBE0-D3(BJ)": 84.8, "r²SCAN-D4": 74.4, "LC-ωPBE-D3(BJ)": 98.9, "ωB97M-V in C-PCM": 83.0}, {"member": "Si(NH₂)(OH)₂–N(SiH₃)₂", "ωB97M-V": 80.2, "PBE0-D3(BJ)": 78.4, "r²SCAN-D4": 66.8, "LC-ωPBE-D3(BJ)": 93.2, "ωB97M-V in C-PCM": 75.4}, {"member": "Si(OH)₃–N(SiH₃)₂", "ωB97M-V": 80.1, "PBE0-D3(BJ)": 80.5, "r²SCAN-D4": 68.7, "LC-ωPBE-D3(BJ)": 83.6, "CCSD(T)": 86.2, "ωB97M-V in C-PCM": 73.8}], "agreement": {"margin": 4.0, "all methods": {"on_each_member's_sign": {"agree": 4, "disagree": 0}, "on_each_pair's_order": {"agree": 3, "disagree": 0, "too_close_to_tell": 3}}, "PBE0-D3(BJ) against ωB97M-V": {"on_each_member's_sign": {"agree": 4, "disagree": 0}, "on_each_pair's_order": {"agree": 3, "disagree": 0, "too_close_to_tell": 3}, "mean_difference": -1.3, "mean_absolute_difference_as_percent_of_the_mean_size": 1.8, "mean_absolute_difference_in_changes_between_members_as_percent_of_their_mean_size": 28.7}, "r²SCAN-D4 against ωB97M-V": {"on_each_member's_sign": {"agree": 4, "disagree": 0}, "on_each_pair's_order": {"agree": 4, "disagree": 0, "too_close_to_tell": 2}, "mean_difference": -12.3, "mean_absolute_difference_as_percent_of_the_mean_size": 14.8, "mean_absolute_difference_in_changes_between_members_as_percent_of_their_mean_size": 24.7}, "LC-ωPBE-D3(BJ) against ωB97M-V": {"on_each_member's_sign": {"agree": 4, "disagree": 0}, "on_each_pair's_order": {"agree": 4, "disagree": 0, "too_close_to_tell": 2}, "mean_difference": 10.5, "mean_absolute_difference_as_percent_of_the_mean_size": 12.6, "mean_absolute_difference_in_changes_between_members_as_percent_of_their_mean_size": 117.5}, "ωB97M-V in C-PCM against ωB97M-V": {"on_each_member's_sign": {"agree": 4, "disagree": 0}, "on_each_pair's_order": {"agree": 4, "disagree": 0, "too_close_to_tell": 2}, "mean_difference": -3.4, "mean_absolute_difference_as_percent_of_the_mean_size": 4.7, "mean_absolute_difference_in_changes_between_members_as_percent_of_their_mean_size": 93.2}, "CCSD(T) against ωB97M-V": {"on_each_member's_sign": {"agree": 2, "disagree": 0}, "on_each_pair's_order": {"agree": 0, "disagree": 0, "too_close_to_tell": 1}, "mean_difference": 4.25, "mean_absolute_difference_as_percent_of_the_mean_size": 5.1, "mean_absolute_difference_in_changes_between_members_as_percent_of_their_mean_size": 64.9}}}]}